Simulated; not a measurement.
{"material": "Pbcn Rh₂O₃(001) on Fm-3m KI(110)", "family": "junctions of semiconductors and insulators", "design": {"substrate": "KI", "film": "Rh2O3", "fit": 1}, "method": "One abrupt interface between two stoichiometric slabs in vacuum, at 0 K, with the film strained to the substrate. Indices are on the axes of each space group's standard setting. Each crystal was relaxed beforehand in r²SCAN+rVV10 in VASP. The learned potential PET-MAD ranked its faces and endings, and with D3 chose the arrangement, and but for magnetic metals and some other magnets set the film's thinning and inner displacements and each slab's far face, which DFT holds as they are. r²SCAN+rVV10 in our DFT code (PAW, 480 eV, dipole correction) relaxed up to 6 Å on each side of the interface, and the same atoms of each slab alone, for up to three pairs of endings. The values are those of the pair with the highest work of separation less the cost of its two cuts, which is the potential's less what the bare slabs gain in DFT. Band edges are those of the unstrained bulk crystals in HSE06, plus any spin–orbit shift from r²SCAN in VASP, lined up by the atoms' potentials in each slab's middle, and followed to the interface along any field there.", "check_against_measurements": {"summary": "The valence offsets were compared with published measurements on 103 pairs, whatever face was measured, and the conduction offsets on 40, many of them derived from measured gaps. They were 0.91 and 0.93 eV off (root mean square). Half of the valence offsets were within 0.38 eV, but 19 missed by over 1 eV, and the worst by 3.9 eV. Sorted afterwards, those with a face that is said to be made neutral by a partly filled plane, or with a warning of a field, did no better than predicting no change, and those with a gap of over 6 eV were about 1.2 eV off. The work and the dipole are unchecked. About a fifth of the library was added after this comparison: most of its magnets, ordered alloys and semimetals, every crystal of over 24 atoms, and those with Pr, Nd or a noble gas.", "properties": {"valence offset": {"bar": "missed, with a mean error in a change of 0.92 eV, against a bar of 0.35 and 1.76 for predicting no change", "least_change_taken_as_resolved": "0.95 eV"}, "conduction offset": {"bar": "missed, with a mean error in a change of 0.70 eV, against a bar of 0.35 and 1.42 for predicting no change", "least_change_taken_as_resolved": "0.95 eV"}}}, "known_limit": "Our DFT code often warns that a k-mesh, which is shifted off Γ, lacks the crystal's symmetry. For 107 bulk crystals with that warning, the HSE06 gaps were within 0.1 eV of VASP's. Its effect on the slabs is untested.", "warnings": ["Nothing tests how far the two crystals would react in time, or whether this interface could be grown. Other faces, endings or oxygen contents can give very different values."], "caution": "Some of these results are doubtful; see the notes after them.", "substrate": {"formula": "KI", "space_group": "Fm-3m", "lattice_lengths_A": [7.013, 7.013, 7.013], "face": "(110)", "cells_in_the_ending": 1, "outer_planes_before_relaxing": "KI, KI at 2.5 Å", "on_the_relaxed_bare_face": "each element's outermost atom lies at a depth of 0.0 Å for I and 0.1 Å for K", "hse06_gap_eV": 4.71, "r2scan_rvv10_gap_without_spin_orbit_coupling_eV": 4.57, "spin_orbit_coupling_included": true, "bare_ionisation_energy_eV": 5.95, "bare_electron_affinity_eV": 1.24}, "film": {"formula": "Rh2O3", "space_group": "Pbcn", "lattice_lengths_A": [7.244, 5.177, 5.38], "face": "(001)", "cells_in_the_ending": 1, "outer_planes_before_relaxing": "O, O₂ at 0.7 Å, Rh₂ at 1.2 Å, Rh₂ at 1.5 Å (the cut goes through a plane of O₂, and leaves it partly filled, with O)", "on_the_relaxed_bare_face": "each element's outermost atom lies at a depth of 0.0 Å for O and 1.0 Å for Rh", "note": "The lattice lengths are the unstrained crystal's, and the bare levels the strained film's.", "hse06_gap_eV": 2.56, "r2scan_rvv10_gap_without_spin_orbit_coupling_eV": 0.99, "spin_orbit_coupling_included": true, "bare_ionisation_energy_eV": 7.61, "bare_electron_affinity_eV": 5.05}, "fit": "1 cell of Rh₂O₃(001) on 1 of KI(110), with [010] along [1-10], in 34.8 Å² and 106 atoms; the film is strained by −3.2% and −4.2% in the plane and +3.4% along its normal", "values": {"valence_offset_eV": 1.12, "conduction_offset_eV": -1.03, "work_of_separation_J_per_m2": 1.08, "shortest_distance_across_A": 2.57, "interface_dipole_eV": 2.78, "alignment": "straddling (type I), with the lower conduction edge in Rh₂O₃ and the higher valence edge in Rh₂O₃"}, "standard_errors": {}, "definitions": {"valence_offset_eV": "The film's valence edge less the substrate's.", "conduction_offset_eV": "The film's conduction edge less the substrate's.", "work_of_separation_J_per_m2": "The energy to part the interface into two relaxed slabs, with the film still strained.", "shortest_distance_across_A": "The shortest distance between an atom of the substrate and one of the film.", "interface_dipole_eV": "How far joining raises the film's levels against the substrate's, from where a common vacuum level puts them."}, "search": ["the learned potential PET-MAD, with D3's dispersion, relaxed 32 placings, and has a work of separation of 1.11 J/m² for this one", "KI ends, before relaxing and in one cell of its face, in KI, KI at 2.5 Å", "Rh₂O₃ ends, before relaxing and in one cell of its face, in O, O₂ at 0.7 Å, Rh₂ at 1.2 Å, Rh₂ at 1.5 Å (the cut goes through a plane of O₂, and leaves it partly filled, with O)"], "other_endings": [], "bonding": "shortest distance across 2.57 Å (O–K, the film's atom first); contacts within 1.17 times their covalent radii and 0.7 Å of both atoms' shortest: O–K 8.6 per nm² at 2.57–2.67 Å, Rh–I 8.6 per nm² at 2.83–3.10 Å", "structure": {"cell_A": [[4.959, 0.0, 0.0], [0.0, 7.013, 0.0], [0.0, 0.0, 57.6]], "symbols": "K I K I K I K I K I K I K I K I O O O Rh Rh Rh Rh O O O O O O Rh Rh Rh Rh O O O O O O Rh Rh Rh Rh O O O O O O Rh Rh Rh Rh O O O O O O Rh Rh Rh Rh O O O O O O Rh Rh Rh Rh O O O O O O Rh Rh Rh Rh O O O O O O Rh Rh Rh Rh O O O O O O Rh Rh Rh Rh O O O", "substrate_atoms": 16, "positions_from_the_learned_potential_A": [[2.48, 3.5, 7.11], [2.48, 0.0, 6.99], [0.0, 0.0, 9.41], [4.96, 3.51, 9.46], [2.48, 3.51, 11.93], [2.48, 0.0, 11.93], [0.0, 0.0, 14.41], [0.0, 3.51, 14.41], [2.48, 3.51, 16.89], [2.48, 0.0, 16.89], [0.0, 0.0, 19.37], [0.0, 3.51, 19.37], [2.61, 3.51, 21.81], [2.34, 0.01, 21.83], [4.62, 0.04, 24.37], [1.08, 3.8, 24.84], [4.58, 0.73, 50.61], [2.22, 2.21, 50.07], [4.71, 3.65, 50.06], [0.58, 5.41, 49.48], [2.98, 0.42, 49.56], [2.91, 3.91, 49.32], [0.46, 1.92, 49.34], [1.19, 0.12, 48.66], [3.65, 5.72, 48.75], [1.47, 4.62, 48.01], [3.9, 1.19, 47.98], [3.7, 3.63, 47.23], [1.19, 2.26, 47.26], [0.48, 0.45, 46.79], [2.97, 5.44, 46.8], [2.96, 1.95, 46.43], [0.5, 3.93, 46.43], [4.74, 5.76, 45.94], [2.26, 0.13, 45.94], [2.03, 4.71, 45.22], [4.5, 1.2, 45.2], [2.26, 2.26, 44.51], [4.74, 3.65, 44.51], [0.5, 5.46, 44.0], [2.98, 0.45, 44.0], [2.97, 3.96, 43.66], [0.49, 1.95, 43.66], [1.21, 0.14, 43.15], [3.69, 5.77, 43.16], [1.45, 4.71, 42.44], [3.93, 1.2, 42.44], [3.69, 3.64, 41.73], [1.21, 2.26, 41.73], [0.5, 0.45, 41.22], [2.97, 5.45, 41.22], [2.98, 1.95, 40.88], [0.5, 3.96, 40.88], [4.74, 5.77, 40.37], [2.26, 0.14, 40.37], [2.03, 4.7, 39.66], [4.5, 1.2, 39.65], [2.26, 2.26, 38.94], [4.74, 3.65, 38.94], [0.5, 5.46, 38.44], [2.98, 0.45, 38.44], [2.97, 3.96, 38.1], [0.49, 1.95, 38.1], [1.21, 0.14, 37.59], [3.69, 5.77, 37.59], [1.45, 4.71, 36.88], [3.93, 1.2, 36.87], [3.69, 3.64, 36.17], [1.21, 2.26, 36.16], [0.5, 0.45, 35.66], [2.97, 5.45, 35.66], [2.98, 1.95, 35.32], [0.5, 3.96, 35.32], [4.74, 5.77, 34.81], [2.26, 0.14, 34.81], [2.03, 4.7, 34.1], [4.5, 1.2, 34.09], [2.26, 2.26, 33.38], [4.74, 3.65, 33.38], [0.5, 5.46, 32.88], [2.98, 0.45, 32.88], [2.97, 3.96, 32.54], [0.49, 1.95, 32.53], [1.21, 0.14, 32.03], [3.69, 5.77, 32.03], [1.46, 4.71, 31.32], [3.93, 1.21, 31.34], [3.68, 3.64, 30.61], [1.19, 2.27, 30.61], [0.49, 0.45, 30.1], [2.97, 5.46, 30.08], [2.97, 1.94, 29.79], [0.49, 3.98, 29.76], [4.75, 5.78, 29.26], [2.26, 0.13, 29.29], [2.0, 4.79, 28.48], [4.48, 1.2, 28.54], [2.18, 2.25, 27.95], [4.68, 3.72, 27.87], [0.43, 5.53, 27.3], [2.89, 0.51, 27.29], [2.89, 3.84, 27.03], [0.4, 2.05, 27.0], [1.13, 0.23, 26.47], [3.62, 5.77, 26.46], [3.67, 1.85, 25.97]], "relaxed_positions_A": [[2.48, 3.5, 7.11], [2.48, 0.0, 6.99], [0.0, 0.0, 9.41], [4.96, 3.51, 9.46], [2.48, 3.51, 11.93], [2.48, 0.0, 11.93], [0.0, 0.0, 14.41], [0.0, 3.51, 14.41], [2.48, 3.51, 16.89], [2.48, 0.0, 16.89], [0.0, 0.0, 19.37], [0.0, 3.51, 19.37], [2.63, 3.48, 21.87], [2.36, -0.01, 21.78], [4.63, 0.03, 24.34], [1.03, 3.77, 24.84], [4.57, 0.74, 50.62], [2.21, 2.22, 50.09], [4.71, 3.65, 50.08], [0.57, 5.42, 49.5], [2.98, 0.42, 49.57], [2.91, 3.91, 49.33], [0.45, 1.92, 49.36], [1.19, 0.13, 48.68], [3.65, 5.73, 48.77], [1.47, 4.62, 48.02], [3.89, 1.2, 47.99], [3.7, 3.64, 47.24], [1.19, 2.26, 47.27], [0.48, 0.46, 46.8], [2.97, 5.44, 46.82], [2.96, 1.96, 46.45], [0.49, 3.94, 46.44], [4.74, 5.77, 45.96], [2.26, 0.14, 45.95], [2.03, 4.71, 45.23], [4.49, 1.2, 45.22], [2.26, 2.27, 44.52], [4.74, 3.65, 44.52], [0.5, 5.46, 44.02], [2.98, 0.46, 44.02], [2.97, 3.96, 43.68], [0.49, 1.95, 43.67], [1.21, 0.14, 43.17], [3.69, 5.77, 43.17], [1.44, 4.71, 42.46], [3.92, 1.2, 42.45], [3.69, 3.65, 41.74], [1.21, 2.27, 41.74], [0.49, 0.46, 41.23], [2.97, 5.46, 41.24], [2.98, 1.95, 40.89], [0.5, 3.96, 40.89], [4.74, 5.77, 40.39], [2.26, 0.14, 40.39], [2.02, 4.71, 39.68], [4.5, 1.21, 39.67], [2.26, 2.27, 38.96], [4.74, 3.65, 38.96], [0.5, 5.46, 38.45], [2.98, 0.46, 38.45], [2.97, 3.96, 38.11], [0.49, 1.95, 38.11], [1.21, 0.14, 37.6], [3.69, 5.77, 37.61], [1.44, 4.71, 36.89], [3.92, 1.2, 36.89], [3.69, 3.65, 36.18], [1.21, 2.27, 36.18], [0.49, 0.46, 35.67], [2.97, 5.46, 35.68], [2.98, 1.95, 35.33], [0.5, 3.96, 35.33], [4.74, 5.77, 34.83], [2.26, 0.14, 34.82], [2.02, 4.71, 34.12], [4.5, 1.21, 34.11], [2.26, 2.27, 33.4], [4.74, 3.65, 33.4], [0.5, 5.46, 32.89], [2.98, 0.46, 32.89], [2.97, 3.96, 32.55], [0.49, 1.95, 32.55], [1.21, 0.14, 32.04], [3.69, 5.77, 32.05], [1.45, 4.72, 31.33], [3.93, 1.21, 31.35], [3.68, 3.65, 30.61], [1.19, 2.28, 30.62], [0.49, 0.46, 30.1], [2.96, 5.47, 30.1], [2.97, 1.95, 29.79], [0.48, 3.98, 29.77], [4.74, 5.79, 29.27], [2.25, 0.13, 29.29], [1.99, 4.8, 28.5], [4.48, 1.2, 28.54], [2.18, 2.26, 27.95], [4.67, 3.72, 27.87], [0.42, 5.55, 27.31], [2.9, 0.51, 27.29], [2.88, 3.88, 27.06], [0.4, 2.06, 27.0], [1.14, 0.22, 26.47], [3.62, 5.79, 26.46], [3.68, 1.8, 25.94]], "largest_force_eV_per_A": 0.02}, "notes_on_the_results": {"warnings": ["Alone, the slab of Rh₂O₃ has states deep in its gap, as a face that isn't fully reconstructed does. Its bare levels, the dipole and the work may therefore be far from a real surface's, and so may the line-up where the crystals hardly bond.", "The joined cell has next to no gap in r²SCAN, so the offsets depend on how the states there are filled."]}, "run_times": ["structure search with the learned potential PET-MAD and D3 (106 atoms): 231 s on 16 vCPUs (AMD EPYC).", "r²SCAN+rVV10 potentials and edges of a bulk crystal in our DFT code, 2 runs (2 to 20 atoms): 4 to 10 s each on 16 vCPUs (AMD EPYC).", "HSE06 band edges of a bulk crystal in our DFT code (2 atoms): 7 s on 16 vCPUs (AMD EPYC).", "HSE06 band edges of a bulk crystal in our DFT code (20 atoms): 6 s on 60 vCPUs (AMD EPYC).", "r²SCAN+rVV10 relaxation of a slab in our DFT code, 3 runs (16 to 106 atoms): 31 to 300 s each on 16 vCPUs (Intel Xeon).", "r²SCAN+rVV10 single point of a slab in our DFT code, 3 runs (16 to 106 atoms): 15 to 161 s each on 16 vCPUs (Intel Xeon)."]}